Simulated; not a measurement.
{"property": "how strain changes a point defect's energies", "host": "monoclinic HfO2", "formula": "HfO2", "defect": "S on a site of O paired with an interstitial O", "symbol": "S_O–O_i", "method": "Plane-wave PAW DFT, in a supercell of 144 sites with one k-point away from Γ, Gaussian smearing of 0.01 eV and no symmetry, at 0 K and without vibrations, dispersion or spin–orbit coupling. Each charge starts from its own lowest site, structure and spin, which a search of many sites, rebonded shapes and random moves had found in r²SCAN and HSE06, without strain and with an older build. HSE06 relaxed the atoms to 0.005 eV/Å without strain, and to 0.01 at each strain of the series. DD-r²SCAN and r²SCAN each moved the atoms again, without strain. Each method has its own lattice and elastic constants, and its cutoff's middle is 510 eV in HSE06, 570 eV in DD-r²SCAN and 570 eV in r²SCAN. DD-r²SCAN is a dielectric-dependent global hybrid on r²SCAN, whose 22.0% of exact exchange is the inverse of r²SCAN's optical permittivity. Each relaxed cell was searched for lower electronic states. A strained one starts from the unstrained structure and magnetic order, so another form may come lower under strain. Dipoles come from the stress less the perfect supercell's, averaged over the defect's own symmetry. Charged formation energies have Kumagai and Oba's correction, with r²SCAN's static permittivity and its slope in the strain. Their dipoles take the band edge's own slope, in place of the program's estimated offset.", "known_error": "Against measurements, and as a share of their mean size, HSE06 missed the volumes of 12 dopants in Si, Ge, GaAs and diamond by 20% on average, the pressure shifts of 16 levels in Si, Ge, GaAs and InP by 19%, and the traceless dipoles of 6 defects in Si and diamond by 26%, with every clear sign right. Most of those levels' shifts are largely the band's own. No other host was checked, and so no oxide or nitride.", "definitions": "Strain and stress are positive in tension. The conventional cell's a lies along x and its b in the plane of x and y, and tensors are listed as xx, yy, zz, yz, xz and xy. The elastic dipole is minus the formation energy's slope in the strain, with the atoms' chemical potentials fixed. The relaxation volume is that energy's slope in the pressure, where 1 Å³ is 6.24 meV/GPa. It's the crystal's change of volume at a fixed number of sites. An atom's listed neighbours are only its nearest, and may leave out bonds that are over about a tenth longer. A charged defect's values depend on where its electrons go, and have the Fermi level tied to the valence band's top unless they name the conduction band. Where a strain splits either edge, dipoles and slopes take its mean, while the series takes the highest valence state and the lowest conduction one. Under biaxial strain the crystal is a film on the named plane with a free face, and under uniaxial stress a bar along the named direction with free sides, both by linear elasticity. The values hold only for the printed form and its copies under the host's symmetry. Any form on an unlike site or along an unlike bond wasn't strained, though it can lie close in energy and have slopes of the other sign.", "notes": ["By the search it can also take the charge 0, +2, +4 and +6, at which it wasn't strained."], "host_crystal": {"space_group": "P2_1/c", "a_b_c_Å": {"HSE06": [5.127, 5.174, 5.302], "DD-r²SCAN": [5.102, 5.164, 5.274], "r²SCAN": [5.113, 5.182, 5.295]}, "β_in_HSE06_degrees": 99.6, "volume_per_atom_Å3": {"HSE06": 11.56, "DD-r²SCAN": 11.42, "r²SCAN": 11.53}, "bulk_modulus_GPa": {"HSE06": 209, "DD-r²SCAN": 202, "r²SCAN": 195}, "elastic_constants_in_HSE06_GPa": {"C11": 358, "C12": 180, "C13": 107, "C15": 45, "C22": 421, "C23": 174, "C25": -9, "C33": 305, "C35": 2, "C44": 97, "C46": -11, "C55": 101, "C66": 141}, "band_gap_eV": {"HSE06": 5.72, "DD-r²SCAN": 6.59, "r²SCAN": 4.59}, "gap_under_pressure_meV_per_GPa": {"HSE06": 0.4, "DD-r²SCAN": 7.8, "r²SCAN": 5.4}, "dipole_to_add_per_unit_charge_for_the_conduction_band_in_HSE06_eV": [0.9, 1.7, -2.1, 0.0, -2.7, 0.0]}, "states": [{"charge": -2, "net_spin_μB": 0, "structure_in_HSE06": {"point_group_within_0.1_Å": "1", "in_words": "One S lies between the sites, with 2 Hf at 2.41 to 2.42 Å, 6 O at 2.59 to 2.80 Å, 2 Hf at 2.69 Å and 1 Hf at 3.07 Å. One O has 3 Hf at 2.06 to 2.08 Å and 2 O at 2.35 to 2.41 Å, and lies 0.78 Å from a site of O, which in the perfect crystal has 3 neighbours at a mean 2.08 Å. One O lies between the sites, with 3 Hf at 2.09 to 2.18 Å and 1 O at 2.35 Å. A site of O, which in the perfect crystal has 3 neighbours at a mean 2.08 Å, is empty, with 2 Hf at 2.02 to 2.12 Å and 1 Hf at 2.29 Å from its middle. The host's other largest moves are O by 0.45 Å, Hf by 0.42 Å, O by 0.41 Å and O by 0.33 Å.", "nearest_atoms_Å": ["O 0.57 0.09 -2.30", "O 0.01 1.01 -0.21", "S -0.49 -0.83 1.69", "Hf -0.77 -0.77 -0.99", "Hf 1.71 1.54 -1.37", "Hf -0.40 1.23 -3.75", "Hf -1.25 1.45 1.51", "Hf 1.82 -1.39 1.18", "O 0.88 -0.05 -4.68", "O 0.71 -3.12 1.76", "Hf -1.68 -0.83 4.10", "O -0.68 0.93 3.69", "O -2.47 -2.38 2.78", "O -1.99 -2.48 0.09", "O -2.94 0.24 2.54", "Hf -3.48 -1.25 1.12"]}, "Bader_charges_and_volumes_in_HSE06": "S -1.16 e and 18.3 Å³; O -1.34 e and 11.2 Å³; O -1.35 e and 11.6 Å³; the perfect host's Hf +2.77 e and 9.8 Å³; the perfect host's O -1.39 e and 12.5 Å³", "elastic_dipole_eV": {"HSE06": [17.2, 15.1, 7.9, 1.2, 8.1, -5.2], "DD-r²SCAN": [19.1, 14.4, 11.9, 0.9, 8.4, -5.5], "r²SCAN": [18.4, 14.7, 11.2, 0.9, 8.0, -5.2]}, "relaxation_volume_Å3": {"HSE06": 8.5, "DD-r²SCAN": 10.3, "r²SCAN": 10.3}, "relaxation_volume_with_the_Fermi_level_at_the_conduction_band_Å3": {"HSE06": 8.4, "DD-r²SCAN": 7.8, "r²SCAN": 8.6}, "slopes_of_the_formation_energy": {"meV_per_%_of_biaxial_strain": {"(0 0 1)": {"HSE06": -222, "DD-r²SCAN": -196, "r²SCAN": -199}}, "meV_per_%_of_strain_under_uniaxial_stress": {"[1 0 0]": {"HSE06": -65, "DD-r²SCAN": -82, "r²SCAN": -75}}}}], "agreement_of_the_methods": "Each of the defect's volumes and slopes has 3 methods. Of the 4 that aren't close to zero, they agree on every sign, and their range is a median 15% of the largest size.", "series_in_HSE06": {"hydrostatic_pressure": {"volume_change_%": [-1.5, 0.0, 1.5], "pressure_GPa": [3.05, 0.0, -3.16], "band_gap_eV": [5.732, 5.718, 5.723], "charge_-2": {"change_in_formation_energy_meV": [190, 0, -146], "mean_distance_from_S_to_its_4_nearest_Hf_Å": [2.543, 2.554, 2.565], "mean_distance_from_O_to_its_3_nearest_Hf_Å": [2.099, 2.099, 2.101]}}, "biaxial_strain_on_(0 0 1)": {"strain_%": [-2.0, -1.0, 0.0, 1.0, 2.0], "stress_GPa": [-8.91, -4.41, 0.0, 4.24, 8.28], "volume_change_per_unit_strain": 1.08, "band_gap_eV": [5.882, 5.782, 5.718, 5.67, 5.63], "rise_of_the_valence_top_beyond_its_mean_slope_meV": [-37, -8, 0, -7, -28], "charge_-2": {"change_in_formation_energy_meV": [524, 235, 0, -203, -381], "mean_distance_from_S_to_its_4_nearest_Hf_Å": [2.568, 2.558, 2.554, 2.552, 2.552], "mean_distance_from_O_to_its_3_nearest_Hf_Å": [2.099, 2.099, 2.099, 2.099, 2.099]}}, "uniaxial_stress_along_[1 0 0]": {"strain_%": [-1.0, 0.0, 1.0], "stress_GPa": [-2.48, 0.0, 2.59], "volume_change_per_unit_strain": 0.49, "band_gap_eV": [5.737, 5.718, 5.7], "charge_-2": {"change_in_formation_energy_meV": [67, 0, -64], "mean_distance_from_S_to_its_4_nearest_Hf_Å": [2.551, 2.554, 2.558], "mean_distance_from_O_to_its_3_nearest_Hf_Å": [2.099, 2.099, 2.099]}}}, "run_times": ["HSE06 relaxation and search for lower states of the perfect supercell, in the DFT code (144 atoms): 42 s on one H200.", "HSE06 relaxation and search for lower states, in the DFT code (145 atoms): 43 s on one H100.", "HSE06 relaxations and searches for lower states under strain of the perfect supercell, in the DFT code, 2 runs (144 atoms): 76 to 92 s each on one H200.", "HSE06 relaxations and searches for lower states under strain of the perfect supercell, in the DFT code (144 atoms): 138 s on one H100.", "HSE06 relaxations and searches for lower states under strain, in the DFT code (145 atoms): 289 s on one H100.", "DD-r²SCAN relaxation and search for lower states of the perfect supercell, in the DFT code (144 atoms): 56 s on one H200.", "DD-r²SCAN relaxation and search for lower states, in the DFT code (145 atoms): 71 s on one H100.", "r²SCAN relaxation and search for lower states of the perfect supercell, in the DFT code (144 atoms): 178 s on 16 vCPUs (AMD EPYC).", "r²SCAN relaxation and search for lower states, in the DFT code (145 atoms): 299 s on 16 vCPUs (AMD EPYC 9755)."]}